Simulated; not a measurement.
{"material": "P-3m1 Ge₂As₂Te₅(0001) on P4₁2₁2 SiO₂(001)", "family": "junctions of semiconductors and insulators", "design": {"substrate": "SiO2 P4_12_12", "film": "Ge2As2Te5", "fit": 1}, "method": "One abrupt interface between two stoichiometric slabs in vacuum, at 0 K, with the film strained to the substrate. Indices are on the axes of each space group's standard setting. Each crystal was relaxed beforehand in r²SCAN+rVV10 in VASP. The learned potential PET-MAD ranked its faces and endings, and with D3 chose the arrangement, and but for magnetic metals and some other magnets set the film's thinning and inner displacements and each slab's far face, which DFT holds as they are. r²SCAN+rVV10 in our DFT code (PAW, 480 eV, dipole correction) relaxed up to 6 Å on each side of the interface, and the same atoms of each slab alone, for up to three pairs of endings. The values are those of the pair with the highest work of separation less the cost of its two cuts, which is the potential's less what the bare slabs gain in DFT. Band edges are those of the unstrained bulk crystals in HSE06, plus any spin–orbit shift from r²SCAN in VASP, lined up by the atoms' potentials in each slab's middle, and followed to the interface along any field there.", "check_against_measurements": {"summary": "The valence offsets were compared with published measurements on 103 pairs, whatever face was measured, and the conduction offsets on 40, many of them derived from measured gaps. They were 0.91 and 0.93 eV off (root mean square). Half of the valence offsets were within 0.38 eV, but 19 missed by over 1 eV, and the worst by 3.9 eV. Sorted afterwards, those with a face that is said to be made neutral by a partly filled plane, or with a warning of a field, did no better than predicting no change, and those with a gap of over 6 eV were about 1.2 eV off. The work and the dipole are unchecked. About a fifth of the library was added after this comparison: most of its magnets, ordered alloys and semimetals, every crystal of over 24 atoms, and those with Pr, Nd or a noble gas.", "properties": {"valence offset": {"bar": "missed, with a mean error in a change of 0.92 eV, against a bar of 0.35 and 1.76 for predicting no change", "least_change_taken_as_resolved": "0.95 eV"}, "conduction offset": {"bar": "missed, with a mean error in a change of 0.70 eV, against a bar of 0.35 and 1.42 for predicting no change", "least_change_taken_as_resolved": "0.95 eV"}}}, "warnings": ["Spin–orbit coupling may close or invert Ge₂As₂Te₅'s gap, which these edges don't allow for, so they may be out by a few tenths of an eV.", "Nothing tests how far the two crystals would react in time, or whether this interface could be grown. Other faces, endings or oxygen contents can give very different values."], "caution": "Some of these results are doubtful; see the notes after them.", "substrate": {"formula": "SiO2", "space_group": "P4_12_12", "lattice_lengths_A": [4.954, 4.954, 6.855], "face": "(001)", "cells_in_the_ending": 1, "outer_planes_before_relaxing": "O, Si at 1.3 Å, O at 1.7 Å, O at 2.5 Å", "on_the_relaxed_bare_face": "each element's outermost atom lies at a depth of 0.0 Å for O and 1.3 Å for Si", "hse06_gap_eV": 7.56, "r2scan_rvv10_gap_without_spin_orbit_coupling_eV": 6.27, "spin_orbit_coupling_included": false, "bare_ionisation_energy_eV": 11.25, "bare_electron_affinity_eV": 3.7}, "film": {"formula": "Ge2As2Te5", "space_group": "P-3m1", "lattice_lengths_A": [4.111, 4.111, 16.885], "face": "(0001)", "cells_in_the_ending": 1, "outer_planes_before_relaxing": "Te, As at 1.5 Å", "on_the_relaxed_bare_face": "each element's outermost atom lies at a depth of 0.0 Å for Te, 1.5 Å for As and 5.1 Å for Ge", "note": "The lattice lengths are the unstrained crystal's, and the bare levels the strained film's.", "hse06_gap_eV": 0.45, "r2scan_rvv10_gap_without_spin_orbit_coupling_eV": 0.33, "spin_orbit_coupling_included": true, "bare_ionisation_energy_eV": 4.79, "bare_electron_affinity_eV": 4.34}, "fit": "5 cells of Ge₂As₂Te₅(0001) on 3 of SiO₂(001), with [1-100] along [110], in 73.6 Å² and 189 atoms; the film is strained by +2.2% and −1.6% in the plane and +0.2% along its normal", "values": {"valence_offset_eV": 3.74, "conduction_offset_eV": -3.36, "work_of_separation_J_per_m2": 0.86, "shortest_distance_across_A": 2.48, "interface_dipole_eV": -2.73, "alignment": "straddling (type I), with the lower conduction edge in Ge₂As₂Te₅ and the higher valence edge in Ge₂As₂Te₅"}, "standard_errors": {}, "definitions": {"valence_offset_eV": "The film's valence edge less the substrate's.", "conduction_offset_eV": "The film's conduction edge less the substrate's.", "work_of_separation_J_per_m2": "The energy to part the interface into two relaxed slabs, with the film still strained.", "shortest_distance_across_A": "The shortest distance between an atom of the substrate and one of the film.", "interface_dipole_eV": "How far joining raises the film's levels against the substrate's, from where a common vacuum level puts them."}, "search": ["the learned potential PET-MAD, with D3's dispersion, relaxed 64 placings of 2 pairs of endings, and has a work of separation of 0.83 J/m² for this one", "SiO₂ ends, before relaxing and in one cell of its face, in O, Si at 1.3 Å, O at 1.7 Å, O at 2.5 Å", "Ge₂As₂Te₅ ends, before relaxing and in one cell of its face, in Te, As at 1.5 Å"], "other_endings": ["in the same DFT with SiO₂ ending in O, Si at 0.4 Å, O at 0.9 Å, O at 1.7 Å, which ranks 0.16 J/m² behind: valence offset +3.80 eV, conduction offset −3.30 eV, dipole −2.69 eV and work of separation 0.68 J/m², with a bare ionisation energy of 11.28 eV for SiO₂ and Te–O nearest across (its joined cell's furthest atom, of O, moved 2.32 Å; less sure, for states deep in a bare slab's gap, a rearranged joined cell and a rearranged bare slab)"], "bonding": "shortest distance across 2.48 Å (Te–O, the film's atom first); contacts within 1.17 times their covalent radii and 0.7 Å of both atoms' shortest: Te–Si 2.7 per nm² at 2.56–2.71 Å", "structure": {"cell_A": [[4.954, 4.954, 0.0], [-9.907, 4.954, 0.0], [0.0, 0.0, 64.8]], "symbols": "O Si O O Si O O Si O O Si O O Si O O Si O O Si O O Si O O Si O O Si O O Si O O Si O O Si O O Si O O Si O O Si O O Si O O Si O O Si O O Si O O Si O O Si O O Si O O Si O O Si O O Si O O Si O O Si O O Si O O Si O O Si O O Si O O Si O Te As Te Ge Te Ge Te As Te Te As Te Ge Te Ge Te As Te Te As Te Ge Te Ge Te As Te Te As Te Ge Te Ge Te As Te Te As Te Ge Te Ge Te As Te Te As Te Ge Te Ge Te As Te Te As Te Ge Te Ge Te As Te Te As Te Ge Te Ge Te As Te Te As Te Ge Te Ge Te As Te Te As Te Ge Te Ge Te As Te", "substrate_atoms": 99, "positions_from_the_learned_potential_A": [[-1.91, 6.25, 6.89], [-3.05, 5.9, 7.82], [-8.65, 4.46, 8.11], [-3.73, 6.89, 8.89], [-3.45, 8.41, 9.36], [-6.87, 3.63, 9.83], [-4.39, 8.74, 10.62], [-5.92, 3.99, 11.09], [-1.18, 5.52, 11.53], [-1.3, 8.0, 12.35], [-1.51, 6.47, 12.8], [-3.05, 6.26, 13.25], [-0.57, 6.13, 14.07], [-3.99, 5.92, 14.52], [-8.73, 4.38, 14.97], [-3.65, 6.86, 15.78], [-3.44, 8.39, 16.23], [-6.86, 3.65, 16.68], [-4.38, 8.73, 17.5], [-5.92, 3.99, 17.95], [-1.17, 5.52, 18.4], [-1.3, 8.0, 19.21], [-1.51, 6.47, 19.66], [-3.07, 6.27, 20.02], [-0.6, 6.14, 20.94], [-3.93, 5.93, 21.33], [-3.93, 9.3, 21.83], [-3.46, 6.87, 22.57], [-3.45, 8.4, 23.08], [-6.98, 3.98, 23.57], [-4.45, 8.44, 24.37], [-5.97, 4.68, 24.63], [-6.26, 4.3, 26.15], [-6.86, 6.25, 6.89], [-8.0, 5.9, 7.82], [1.26, 4.46, 8.11], [1.22, 1.94, 8.89], [1.5, 3.45, 9.36], [3.04, 3.63, 9.83], [0.56, 3.79, 10.62], [3.99, 3.99, 11.09], [-6.14, 5.52, 11.53], [-6.26, 8.0, 12.35], [-6.47, 6.47, 12.8], [-8.0, 6.26, 13.25], [-5.52, 6.13, 14.07], [-8.94, 5.92, 14.52], [1.17, 4.38, 14.97], [1.3, 1.91, 15.78], [1.51, 3.44, 16.23], [3.05, 3.65, 16.68], [0.57, 3.78, 17.5], [3.99, 3.99, 17.95], [-6.13, 5.52, 18.4], [-6.26, 8.0, 19.21], [-6.47, 6.47, 19.66], [-7.99, 6.18, 20.09], [-5.49, 6.14, 20.94], [-8.96, 5.88, 21.34], [1.09, 4.44, 21.93], [1.36, 1.88, 22.56], [1.45, 3.39, 23.09], [2.96, 3.66, 23.57], [0.45, 3.48, 24.37], [-5.96, 7.92, 24.62], [-6.05, 6.32, 24.48], [-1.91, 1.3, 6.89], [1.91, 5.9, 7.82], [-3.69, 4.46, 8.11], [-3.73, 1.94, 8.89], [-3.45, 3.45, 9.36], [-1.91, 3.63, 9.83], [-4.39, 3.79, 10.62], [-0.97, 3.99, 11.09], [3.77, 5.52, 11.53], [-1.3, 3.05, 12.35], [-1.51, 1.51, 12.8], [1.91, 6.26, 13.25], [-0.57, 1.17, 14.07], [0.96, 5.92, 14.52], [-3.78, 4.38, 14.97], [-3.65, 1.91, 15.78], [-3.44, 3.44, 16.23], [-1.91, 3.65, 16.68], [-4.38, 3.78, 17.5], [-0.96, 3.99, 17.95], [3.78, 5.52, 18.4], [-1.3, 3.05, 19.21], [-1.51, 1.51, 19.66], [1.92, 6.27, 20.2], [-0.57, 1.2, 20.93], [0.92, 5.97, 21.43], [-3.61, 4.41, 21.79], [-3.81, 1.99, 22.71], [-3.5, 3.52, 23.13], [-2.04, 3.56, 23.83], [-4.5, 4.14, 24.23], [-0.95, 2.72, 24.68], [-1.06, 1.2, 24.94], [-5.73, 4.67, 57.91], [-3.54, 4.15, 56.35], [-0.15, 7.25, 54.5], [-5.9, 4.7, 52.81], [-3.48, 3.89, 51.02], [-0.28, 7.34, 49.25], [-5.81, 4.56, 47.55], [-3.62, 4.03, 45.67], [-0.23, 7.2, 44.14], [-5.79, 4.62, 41.0], [-3.58, 4.1, 39.47], [-0.18, 7.23, 37.57], [-5.9, 4.7, 35.88], [-3.48, 3.89, 34.1], [-0.28, 7.34, 32.32], [-5.82, 4.54, 30.67], [-3.79, 3.92, 28.85], [-0.33, 7.16, 27.23], [1.21, 2.68, 57.91], [-6.51, 7.12, 56.35], [-8.08, 5.27, 54.5], [1.04, 2.72, 52.81], [-6.45, 6.86, 51.02], [-8.21, 5.36, 49.25], [1.12, 2.58, 47.55], [-6.59, 7.0, 45.67], [-8.15, 5.22, 44.14], [1.14, 2.64, 41.0], [-6.56, 7.07, 39.47], [-8.11, 5.25, 37.57], [1.04, 2.72, 35.88], [-6.45, 6.86, 34.1], [-8.21, 5.36, 32.32], [1.1, 2.5, 30.57], [-6.53, 6.88, 28.58], [-8.24, 5.2, 27.17], [-4.74, 8.63, 57.91], [-2.55, 8.11, 56.35], [-4.12, 6.26, 54.5], [-4.91, 8.67, 52.81], [-2.48, 7.85, 51.02], [-4.25, 6.35, 49.25], [-4.82, 8.52, 47.55], [-2.63, 8.0, 45.67], [-4.19, 6.21, 44.14], [-4.8, 8.59, 41.0], [-2.59, 8.06, 39.47], [-4.15, 6.24, 37.57], [-4.91, 8.67, 35.88], [-2.48, 7.85, 34.1], [-4.25, 6.35, 32.32], [-4.83, 8.51, 30.62], [-2.71, 7.94, 28.78], [-4.15, 6.15, 27.3], [-1.76, 5.66, 57.91], [0.42, 5.14, 56.35], [-1.14, 3.29, 54.5], [-1.94, 5.69, 52.81], [0.49, 4.88, 51.02], [-1.28, 3.37, 49.25], [-1.85, 5.55, 47.55], [0.35, 5.02, 45.67], [-1.22, 3.24, 44.14], [-1.83, 5.62, 41.0], [0.38, 5.09, 39.47], [-1.17, 3.27, 37.57], [-1.94, 5.69, 35.88], [0.49, 4.88, 34.1], [-1.28, 3.37, 32.32], [-1.86, 5.54, 30.62], [0.2, 5.15, 28.87], [-1.23, 3.3, 27.31], [-2.75, 1.69, 57.91], [-0.57, 1.17, 56.35], [2.82, 4.28, 54.5], [-2.93, 1.73, 52.81], [-0.5, 0.92, 51.02], [2.69, 4.37, 49.25], [-2.84, 1.59, 47.55], [-0.64, 1.06, 45.67], [2.75, 4.23, 44.14], [-2.82, 1.65, 41.0], [-0.61, 1.13, 39.47], [2.79, 4.26, 37.57], [-2.93, 1.73, 35.88], [-0.5, 0.92, 34.1], [2.69, 4.37, 32.32], [-2.93, 1.61, 30.75], [-0.39, 1.06, 28.7], [3.05, 3.95, 26.84]], "relaxed_positions_A": [[-1.91, 6.25, 6.89], [-3.05, 5.9, 7.82], [-8.65, 4.46, 8.11], [-3.73, 6.89, 8.89], [-3.45, 8.41, 9.36], [-6.87, 3.63, 9.83], [-4.39, 8.74, 10.62], [-5.92, 3.99, 11.09], [-1.18, 5.52, 11.53], [-1.3, 8.0, 12.35], [-1.51, 6.47, 12.8], [-3.05, 6.26, 13.25], [-0.57, 6.13, 14.07], [-3.99, 5.92, 14.52], [-8.73, 4.38, 14.97], [-3.65, 6.86, 15.78], [-3.44, 8.39, 16.23], [-6.86, 3.65, 16.68], [-4.38, 8.73, 17.5], [-5.92, 3.99, 17.95], [-1.17, 5.52, 18.4], [-1.3, 8.0, 19.21], [-1.51, 6.47, 19.66], [-3.07, 6.26, 20.01], [-0.6, 6.13, 20.93], [-3.93, 5.92, 21.32], [-3.93, 9.29, 21.81], [-3.45, 6.86, 22.55], [-3.43, 8.39, 23.06], [-6.95, 3.98, 23.52], [-4.43, 8.43, 24.35], [-5.96, 4.66, 24.61], [-6.27, 4.26, 26.11], [-6.86, 6.25, 6.89], [-8.0, 5.9, 7.82], [1.26, 4.46, 8.11], [1.22, 1.94, 8.89], [1.5, 3.45, 9.36], [3.04, 3.63, 9.83], [0.56, 3.79, 10.62], [3.99, 3.99, 11.09], [-6.14, 5.52, 11.53], [-6.26, 8.0, 12.35], [-6.47, 6.47, 12.8], [-8.0, 6.26, 13.25], [-5.52, 6.13, 14.07], [-8.94, 5.92, 14.52], [1.17, 4.38, 14.97], [1.3, 1.91, 15.78], [1.51, 3.44, 16.23], [3.05, 3.65, 16.68], [0.57, 3.78, 17.5], [3.99, 3.99, 17.95], [-6.13, 5.52, 18.4], [-6.26, 8.0, 19.21], [-6.47, 6.47, 19.66], [-7.99, 6.18, 20.08], [-5.49, 6.13, 20.93], [-8.96, 5.87, 21.34], [1.1, 4.43, 21.91], [1.36, 1.87, 22.56], [1.47, 3.39, 23.08], [3.0, 3.64, 23.51], [0.48, 3.5, 24.36], [-5.94, 7.91, 24.59], [-6.03, 6.3, 24.46], [-1.91, 1.3, 6.89], [1.91, 5.9, 7.82], [-3.69, 4.46, 8.11], [-3.73, 1.94, 8.89], [-3.45, 3.45, 9.36], [-1.91, 3.63, 9.83], [-4.39, 3.79, 10.62], [-0.97, 3.99, 11.09], [3.77, 5.52, 11.53], [-1.3, 3.05, 12.35], [-1.51, 1.51, 12.8], [1.91, 6.26, 13.25], [-0.57, 1.17, 14.07], [0.96, 5.92, 14.52], [-3.78, 4.38, 14.97], [-3.65, 1.91, 15.78], [-3.44, 3.44, 16.23], [-1.91, 3.65, 16.68], [-4.38, 3.78, 17.5], [-0.96, 3.99, 17.95], [3.78, 5.52, 18.4], [-1.3, 3.05, 19.21], [-1.51, 1.51, 19.66], [1.92, 6.26, 20.18], [-0.57, 1.2, 20.92], [0.93, 5.96, 21.43], [-3.6, 4.4, 21.77], [-3.79, 1.98, 22.69], [-3.48, 3.51, 23.12], [-2.01, 3.54, 23.81], [-4.48, 4.13, 24.22], [-0.92, 2.71, 24.68], [-1.0, 1.18, 24.87], [-5.78, 4.73, 57.98], [-3.59, 4.21, 56.42], [-0.2, 7.32, 54.57], [-5.95, 4.77, 52.88], [-3.52, 3.95, 51.09], [-0.33, 7.4, 49.32], [-5.86, 4.62, 47.61], [-3.67, 4.1, 45.74], [-0.27, 7.27, 44.2], [-5.84, 4.69, 41.06], [-3.63, 4.16, 39.53], [-0.23, 7.3, 37.64], [-5.95, 4.77, 35.95], [-3.52, 3.95, 34.17], [-0.33, 7.4, 32.39], [-5.88, 4.59, 30.68], [-3.87, 3.97, 28.88], [-0.41, 7.23, 27.29], [1.16, 2.75, 57.98], [-6.56, 7.18, 56.42], [-8.13, 5.34, 54.57], [0.99, 2.78, 52.88], [-6.5, 6.92, 51.09], [-8.26, 5.42, 49.32], [1.07, 2.64, 47.61], [-6.64, 7.07, 45.74], [-8.2, 5.28, 44.2], [1.09, 2.71, 41.06], [-6.6, 7.14, 39.53], [-8.16, 5.32, 37.64], [0.99, 2.78, 35.95], [-6.5, 6.92, 34.17], [-8.26, 5.42, 32.39], [1.08, 2.57, 30.6], [-6.55, 6.92, 28.49], [-8.28, 5.26, 27.17], [-4.78, 8.69, 57.98], [-2.6, 8.17, 56.42], [-4.16, 6.33, 54.57], [-4.96, 8.73, 52.88], [-2.53, 7.91, 51.09], [-4.3, 6.41, 49.32], [-4.87, 8.58, 47.61], [-2.67, 8.06, 45.74], [-4.24, 6.27, 44.2], [-4.85, 8.65, 41.06], [-2.64, 8.13, 39.53], [-4.19, 6.31, 37.64], [-4.96, 8.73, 35.95], [-2.53, 7.91, 34.17], [-4.3, 6.41, 32.39], [-4.88, 8.55, 30.7], [-2.78, 8.02, 28.82], [-4.2, 6.15, 27.31], [-1.81, 5.72, 57.98], [0.37, 5.2, 56.42], [-1.19, 3.35, 54.57], [-1.99, 5.76, 52.88], [0.44, 4.94, 51.09], [-1.32, 3.44, 49.32], [-1.9, 5.61, 47.61], [0.3, 5.09, 45.74], [-1.26, 3.3, 44.2], [-1.88, 5.68, 41.06], [0.33, 5.16, 39.53], [-1.22, 3.33, 37.64], [-1.99, 5.76, 35.95], [0.44, 4.94, 34.17], [-1.32, 3.44, 32.39], [-1.92, 5.6, 30.67], [0.17, 5.25, 28.97], [-1.25, 3.35, 27.29], [-2.8, 1.76, 57.98], [-0.62, 1.24, 56.42], [2.77, 4.34, 54.57], [-2.98, 1.79, 52.88], [-0.55, 0.98, 51.09], [2.64, 4.43, 49.32], [-2.89, 1.65, 47.61], [-0.69, 1.12, 45.74], [2.7, 4.29, 44.2], [-2.87, 1.72, 41.06], [-0.66, 1.19, 39.53], [2.74, 4.32, 37.64], [-2.98, 1.79, 35.95], [-0.55, 0.98, 34.17], [2.64, 4.43, 32.39], [-2.93, 1.63, 30.76], [-0.41, 1.21, 28.72], [3.1, 3.98, 26.77]], "largest_force_eV_per_A": 0.053}, "notes_on_the_results": {"warnings": ["Alone, the slab of SiO₂ has states deep in its gap, as a face that isn't fully reconstructed does. Its bare levels, the dipole and the work may therefore be far from a real surface's, and so may the line-up where the crystals hardly bond.", "The joined cell has rearranged, moving an atom of O in SiO₂ by 2.3 Å, and another search could end elsewhere.", "Alone, the slab of SiO₂ has rearranged, moving an atom of O by 2.4 Å, much as in the joined cell. Its bare levels are that slab's, and the work is measured against it."]}, "run_times": ["structure search with the learned potential PET-MAD and D3 (189 atoms): 358 s on 16 vCPUs (AMD EPYC).", "r²SCAN+rVV10 potentials and edges of a bulk crystal in our DFT code, 2 runs (9 to 12 atoms): 4 to 10 s each on 16 vCPUs (AMD EPYC, Intel Xeon).", "HSE06 band edges of a bulk crystal in our DFT code, 2 runs (9 to 12 atoms): 8 to 16 s each on 16 vCPUs (AMD EPYC, Intel Xeon).", "r²SCAN+rVV10 relaxation of a slab in our DFT code, 5 runs (90 to 189 atoms): 121 to 2,450 s each on 16 vCPUs (AMD EPYC, Intel Xeon).", "r²SCAN+rVV10 single point of a slab in our DFT code, 5 runs (90 to 189 atoms): 31 to 396 s each on 16 vCPUs (AMD EPYC, Intel Xeon)."]}